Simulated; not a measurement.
{"material": "amorphous Sb₂₃Si₆Se₆₃.₉S₇.₁", "family": "chalcogenide glasses", "design": {"Ge": 0, "As": 0, "Sb": 23, "Si": 6, "Ga": 0, "chalcogens": {"Se": 90, "S": 10}}, "nominal_atomic_percent": {"Sb": 23, "Si": 6, "Se": 63.9, "S": 7.1}, "method": "One small cell of this glass. Two learned potentials were used, both NEPs fitted to r²SCAN-D3. The second is the first, fitted further with 1,739 structures of Sb with S, Se or Te. The second quenched this cell from the melt, at the density of its own larger glasses. The first's quench, which is also among the runs, only gave the glass's own record its density. r²SCAN-D3 in the DFT code relaxed the atoms without spin, with the volume held, and HSE06 was run on the result. A gap lies between a cell's highest filled and lowest empty levels at Γ. The gap without tail states leaves about four orbitals per hundred atoms out of each band. The formation energy is from the elements' crystals, with no correction. The quench is many orders of magnitude faster than any real melt's, and the glass has no hydrogen or pores, so a deposited film may be denser or lighter. This composition may crystallise or unmix when it is really melted. The potentials' structures are approximate, which can leave the gaps a little too narrow, and the second's haven't been compared with measurements. No glass with Sb and without Ge was compared with measurements.", "check_against_measurements": "None of these values has been checked against measurements.", "atoms_in_the_cell": {"S": 5, "Sb": 18, "Se": 50, "Si": 5}, "shows_crystalline_order": false, "formation_energy_ev_per_atom": -0.174, "r2scan_gap_ev": null, "r2scan_gap_without_tail_states_ev": 1.791, "hse06_gap_ev": null, "hse06_gap_without_tail_states_ev": 2.317, "relaxation": {"converged": true, "largest_force_left_ev_per_angstrom": 0.034}, "structure_from_the_learned_potential": {"cubic_cell_side_angstrom": 13.387, "positions_angstrom": {"S": [[8.278, 7.86, 1.815], [2.995, 4.31, 3.476], [5.631, 12.404, 3.439], [5.361, 7.098, 8.971], [6.381, 5.662, 12.357]], "Sb": [[1.919, 13.021, 8.447], [8.811, 9.63, 7.976], [5.592, 10.273, 0.312], [6.227, 3.195, 12.364], [8.721, 6.954, 4.076], [10.132, 5.491, 8.138], [3.337, 7.148, 10.343], [7.458, 0.831, 1.859], [3.949, 8.29, 6.09], [13.272, 8.884, 9.495], [1.224, 1.478, 13.238], [8.403, 11.352, 11.169], [0.437, 10.237, 5.885], [5.002, 2.001, 8.184], [0.365, 2.027, 3.718], [3.176, 12.605, 2.707], [5.394, 4.549, 2.873], [10.877, 13.09, 0.151]], "Se": [[1.907, 3.748, 12.049], [7.642, 8.802, 11.133], [8.827, 10.28, 5.438], [13.227, 12.161, 1.042], [3.408, 0.791, 6.577], [11.979, 8.994, 7.284], [3.242, 1.574, 1.5], [8.687, 13.333, 7.422], [13.056, 8.401, 2.552], [3.161, 9.465, 3.875], [3.252, 11.363, 0.458], [9.9, 10.722, 13.177], [10.186, 7.35, 0.898], [1.957, 6.614, 5.977], [11.805, 5.516, 6.13], [6.476, 12.437, 12.53], [10.028, 12.25, 5.809], [11.395, 4.415, 12.284], [3.891, 9.699, 10.839], [2.413, 9.885, 7.581], [1.15, 11.906, 11.101], [12.964, 2.793, 1.407], [0.561, 1.751, 9.226], [8.8, 3.717, 6.76], [6.532, 10.516, 2.76], [9.621, 4.652, 3.193], [0.289, 5.508, 9.423], [0.874, 6.723, 12.858], [7.706, 3.061, 10.183], [5.528, 2.506, 4.537], [12.474, 11.267, 10.337], [13.238, 12.796, 3.323], [8.244, 2.97, 0.584], [4.316, 6.382, 12.662], [3.302, 7.617, 2.438], [11.439, 1.912, 4.995], [9.506, 5.777, 12.647], [3.989, 1.08, 10.46], [6.312, 10.519, 8.2], [9.802, 13.337, 2.468], [13.384, 12.669, 6.68], [7.749, 1.864, 4.274], [10.391, 0.811, 8.799], [6.23, 6.272, 4.619], [0.115, 8.79, 0.302], [8.251, 7.155, 7.434], [13.295, 6.125, 2.897], [9.19, 1.274, 10.739], [3.452, 4.069, 8.599], [11.241, 7.801, 10.744]], "Si": [[5.799, 9.013, 9.803], [12.65, 6.081, 11.302], [2.071, 6.199, 3.735], [10.443, 3.944, 5.194], [2.406, 2.712, 10.095]]}}, "structure_relaxed_by_dft": {"cubic_cell_side_angstrom": 13.387, "positions_angstrom": {"S": [[7.484, 6.76, 1.587], [2.782, 4.331, 3.176], [5.674, 12.144, 3.645], [5.248, 7.328, 8.799], [6.389, 5.537, 11.609]], "Sb": [[0.696, 0.413, 8.12], [9.191, 9.74, 7.887], [5.732, 10.229, 0.189], [6.14, 3.077, 12.016], [8.529, 6.485, 3.803], [10.417, 5.724, 8.025], [3.413, 7.586, 10.429], [7.369, 0.735, 1.778], [3.855, 8.634, 5.944], [13.292, 9.259, 10.253], [1.734, 1.442, 0.06], [8.518, 11.331, 11.185], [0.187, 9.836, 6.11], [4.703, 1.51, 8.197], [0.5, 1.45, 3.855], [3.406, 12.529, 2.751], [5.307, 4.035, 3.192], [10.831, 12.971, 0.175]], "Se": [[2.398, 3.776, 12.417], [7.697, 8.854, 10.874], [9.813, 10.426, 5.453], [13.077, 12.031, 1.185], [2.884, 0.402, 6.717], [12.202, 8.627, 7.968], [3.928, 1.438, 1.442], [8.714, 13.154, 7.881], [12.637, 8.252, 2.592], [2.726, 9.654, 3.812], [3.356, 11.174, 0.571], [9.762, 10.608, 13.325], [9.228, 7.236, 0.315], [2.055, 6.72, 5.907], [11.922, 5.907, 5.901], [6.486, 12.449, 12.345], [9.007, 12.708, 5.659], [11.636, 4.48, 12.68], [4.181, 10.101, 10.603], [2.371, 10.094, 7.499], [1.007, 12.519, 10.403], [13.19, 2.409, 1.592], [0.347, 3.177, 9.357], [9.162, 3.81, 6.739], [6.416, 10.281, 2.721], [9.894, 4.35, 3.077], [0.581, 5.545, 9.711], [1.164, 6.96, 13.045], [7.663, 3.113, 9.888], [5.256, 1.997, 4.848], [12.213, 11.551, 10.606], [12.899, 12.357, 3.51], [8.087, 2.796, 0.324], [4.731, 6.63, 12.548], [3.449, 7.787, 2.559], [11.826, 2.061, 5.343], [9.506, 5.409, 12.225], [3.422, 0.844, 10.427], [6.556, 10.531, 7.683], [9.834, 0.193, 2.463], [12.63, 12.244, 6.684], [7.515, 2.074, 4.11], [10.57, 1.05, 8.882], [6.247, 5.762, 4.868], [0.321, 8.956, 0.461], [8.505, 7.313, 7.282], [0.002, 6.081, 2.766], [9.348, 1.588, 10.753], [3.935, 3.956, 8.847], [11.358, 7.779, 11.171]], "Si": [[5.962, 9.247, 9.433], [12.848, 6.132, 11.662], [2.139, 6.269, 3.674], [10.779, 4.088, 5.15], [2.48, 2.949, 10.289]]}}, "notes_on_the_results": {"why_null": "Values of r2scan_gap_ev and hse06_gap_ev that aren't known to be sound are left out."}, "run_times": ["the first learned potential's quench at 0.5 K/ps in LAMMPS, 4 melts to a run, 4 runs (399 to 401 atoms): 5,078 to 8,883 s each on 4 vCPUs (AMD EPYC, Intel Xeon).", "the second learned potential's quench at 0.5 K/ps in LAMMPS, 16 melts to a run: 7,215 s on 16 vCPUs (AMD EPYC).", "the second learned potential's quench of small cells in LAMMPS, 6 cells to a run: 120 s on 8 vCPUs (AMD EPYC).", "r²SCAN-D3 relaxation of the atoms in the DFT code, 6 cells to a run: 790 s on 16 vCPUs (Intel Xeon).", "HSE06 single point, 6 cells to a run: 418 s on 16 vCPUs (Intel Xeon).", "r²SCAN-D3 single point, 6 cells to a run: 90 s on 16 vCPUs (Intel Xeon)."]}